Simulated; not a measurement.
{"property": "how strain changes a point defect's energies", "host": "silicon", "formula": "Si", "defect": "Au on a site of Si paired with B on a site of Si", "symbol": "Au_Si–B_Si", "method": "Plane-wave PAW DFT, in a supercell of 256 sites with one k-point away from Γ, Gaussian smearing of 0.01 eV and no symmetry, at 0 K and without vibrations, dispersion or spin–orbit coupling. Each charge starts from its own lowest site, structure and spin, which a search of many sites, rebonded shapes and random moves had found in r²SCAN and HSE06, without strain and with an older build. Other low shapes or spins were tried again here, and any that came lower was taken. HSE06 relaxed the atoms to 0.005 eV/Å without strain, and to 0.01 at each strain of the series. DD-r²SCAN and r²SCAN each moved the atoms again, without strain. Each method has its own lattice and elastic constants, and its cutoff's middle is 390 eV in HSE06, 450 eV in DD-r²SCAN and 450 eV in r²SCAN. DD-r²SCAN is a dielectric-dependent global hybrid on r²SCAN, whose 8.5% of exact exchange is the inverse of r²SCAN's optical permittivity. G₀W₀ gives only the slope of the host's gap, on r²SCAN's orbitals and lattice and among 6×6×6 k-points, and warned that its gap or screening isn't converged. Each relaxed cell was searched for lower electronic states, with an open shell's net spin held. A strained one starts from the unstrained structure and magnetic order, so another form may come lower under strain. Dipoles come from the stress less the perfect supercell's, averaged over the defect's own symmetry. Charged formation energies have Kumagai and Oba's correction, with r²SCAN's static permittivity and its slope in the strain. Their dipoles take the band edge's own slope, in place of the program's estimated offset.", "known_error": "Against measurements, and as a share of their mean size, HSE06 missed the volumes of 12 dopants in Si, Ge, GaAs and diamond by 20% on average, the pressure shifts of 16 levels in Si, Ge, GaAs and InP by 19%, and the traceless dipoles of 6 defects in Si and diamond by 26%, with every clear sign right. Most of those levels' shifts are largely the band's own. No other host was checked, and so no oxide or nitride.", "definitions": "Strain and stress are positive in tension. The conventional cell's a lies along x and its b in the plane of x and y, and tensors are listed as xx, yy, zz, yz, xz and xy. The elastic dipole is minus the formation energy's slope in the strain, with the atoms' chemical potentials fixed. The relaxation volume is that energy's slope in the pressure, where 1 Å³ is 6.24 meV/GPa. It's the crystal's change of volume at a fixed number of sites. An atom's listed neighbours are only its nearest, and may leave out bonds that are over about a tenth longer. A charged defect's values depend on where its electrons go, and have the Fermi level tied to the valence band's top unless they name the conduction band. Where a strain splits either edge, dipoles and slopes take its mean, while the series takes the highest valence state and the lowest conduction one. Under biaxial strain the crystal is a film on the named plane with a free face, and under uniaxial stress a bar along the named direction with free sides, both by linear elasticity. Slopes are for the printed orientation under each equivalent plane or direction. The series takes at each sign the one that lowers the energy most, as if the defect could turn. Each charge is oriented and turned by itself, so the difference of two charges' printed slopes needn't be a level's.", "notes": ["At the charge 0: Another spin lay close in the search, so the spin is uncertain.", "At the charge -1: Another spin lay close in the search, so the spin is uncertain.", "At the charge -1: In the search this pair lay above its separated parts at every Fermi level, so it isn't bound, and would last only while they can't move.", "By the search it can also take the charge -2, at which it wasn't strained."], "host_crystal": {"space_group": "Fd-3m", "a_b_c_Å": {"HSE06": [5.439, 5.439, 5.439], "DD-r²SCAN": [5.438, 5.438, 5.438], "r²SCAN": [5.444, 5.444, 5.444]}, "volume_per_atom_Å3": {"HSE06": 20.11, "DD-r²SCAN": 20.1, "r²SCAN": 20.17}, "bulk_modulus_GPa": {"HSE06": 98, "DD-r²SCAN": 99, "r²SCAN": 97}, "elastic_constants_in_HSE06_GPa": {"C11": 169, "C12": 63, "C44": 81}, "band_gap_eV": {"HSE06": 1.14, "DD-r²SCAN": 1.13, "r²SCAN": 0.77}, "gap_under_pressure_meV_per_GPa": {"HSE06": -17.8, "DD-r²SCAN": -17.0, "r²SCAN": -17.7, "G₀W₀": -15.4}, "dipole_to_add_per_unit_charge_for_the_conduction_band_in_HSE06_eV": [-1.7, -1.7, -1.7, 0.0, 0.0, 0.0]}, "states": [{"charge": 1, "net_spin_μB": 1, "structure_in_HSE06": {"point_group_within_0.04_Å": "3m", "in_words": "One Au has 1 B at 2.22 Å and 3 Si at 2.51 Å, and lies 0.41 Å from a site of Si, which in the perfect crystal has 4 neighbours at a mean 2.35 Å. One B has 3 Si at 2.06 Å and 1 Au at 2.22 Å, and lies 0.27 Å from a site of Si, which in the perfect crystal has 4 neighbours at a mean 2.35 Å. The largest moments, in μB, are 0.20 on B and 0.16 on Au.", "nearest_atoms_Å": ["B 0.64 0.64 -0.64", "Au -0.64 -0.64 0.64", "Si 1.73 1.73 0.72", "Si 1.73 -0.72 -1.73", "Si -0.72 1.73 -1.73", "Si 0.43 -2.25 2.24", "Si -2.24 0.43 2.24", "Si -2.25 -2.25 -0.43"]}, "Bader_charges_and_volumes_in_HSE06": "Au -0.78 e and 27.4 Å³; B -1.39 e and 16.8 Å³", "elastic_dipole_eV": {"HSE06": [-8.9, -8.9, -8.9, -3.3, -3.3, 3.3], "DD-r²SCAN": [-9.0, -9.0, -9.0, -3.3, -3.3, 3.3], "r²SCAN": [-8.9, -8.9, -8.9, -3.2, -3.2, 3.2]}, "relaxation_volume_Å3": {"HSE06": -14.6, "DD-r²SCAN": -14.6, "r²SCAN": -14.7}, "relaxation_volume_with_the_Fermi_level_at_the_conduction_band_Å3": {"HSE06": -17.4, "DD-r²SCAN": -17.3, "r²SCAN": -17.5}, "slopes_of_the_formation_energy": {"meV_per_%_of_biaxial_strain": {"(0 0 1), (0 1 0), (1 0 0)": {"HSE06": 112, "DD-r²SCAN": 114, "r²SCAN": 112}}, "meV_per_%_of_strain_under_uniaxial_stress": {"[1 1 0], [1 0 -1], [0 1 -1]": {"HSE06": 17, "DD-r²SCAN": 19, "r²SCAN": 19}, "[1 -1 0], [0 1 1], [1 0 1]": {"HSE06": 88, "DD-r²SCAN": 88, "r²SCAN": 86}}}}, {"charge": 0, "net_spin_μB": 0, "structure_in_HSE06": {"point_group_within_0.04_Å": "m", "in_words": "One Au has 1 B at 2.18 Å and 3 Si at 2.46 to 2.50 Å, and lies 0.42 Å from a site of Si, which in the perfect crystal has 4 neighbours at a mean 2.35 Å. One B has 3 Si at 2.03 to 2.14 Å and 1 Au at 2.18 Å, and lies 0.29 Å from a site of Si, which in the perfect crystal has 4 neighbours at a mean 2.35 Å. The host's other largest moves are Si by 0.35 Å.", "nearest_atoms_Å": ["Au 0.74 0.57 -0.57", "B -0.74 -0.57 0.57", "Si -1.79 0.69 1.77", "Si -1.79 -1.77 -0.69", "Si 0.74 -1.66 1.66", "Si 2.37 2.13 0.42", "Si 2.37 -0.42 -2.13", "Si -0.52 2.10 -2.10"]}, "Bader_charges_and_volumes_in_HSE06": "Au -0.87 e and 27.1 Å³; B -1.21 e and 15.9 Å³", "elastic_dipole_eV": {"HSE06": [-0.4, -14.2, -14.2, -0.9, -2.7, 2.7], "DD-r²SCAN": [-0.6, -14.1, -14.1, -0.9, -2.8, 2.8], "r²SCAN": [-0.8, -13.6, -13.6, -0.8, -2.8, 2.8]}, "relaxation_volume_Å3": {"HSE06": -15.7, "DD-r²SCAN": -15.5, "r²SCAN": -15.5}, "slopes_of_the_formation_energy": {"meV_per_%_of_biaxial_strain": {"(0 0 1), (0 1 0)": {"HSE06": 41, "DD-r²SCAN": 44, "r²SCAN": 45}, "(1 0 0)": {"HSE06": 281, "DD-r²SCAN": 277, "r²SCAN": 267}}, "meV_per_%_of_strain_under_uniaxial_stress": {"[1 1 0], [1 0 -1]": {"HSE06": -10, "DD-r²SCAN": -10, "r²SCAN": -9}, "[1 -1 0], [1 0 1]": {"HSE06": 48, "DD-r²SCAN": 50, "r²SCAN": 51}, "[0 1 1]": {"HSE06": 141, "DD-r²SCAN": 139, "r²SCAN": 134}, "[0 1 -1]": {"HSE06": 122, "DD-r²SCAN": 121, "r²SCAN": 116}}}}, {"charge": -1, "net_spin_μB": 3, "structure_in_HSE06": {"point_group_within_0.04_Å": "3m", "in_words": "One Au has 1 B at 2.30 Å and 3 Si at 2.46 Å, and lies 0.33 Å from a site of Si, which in the perfect crystal has 4 neighbours at a mean 2.35 Å. One B has 3 Si at 2.04 Å and 1 Au at 2.30 Å, and lies 0.27 Å from a site of Si, which in the perfect crystal has 4 neighbours at a mean 2.35 Å. The largest moments, in μB, are 0.58 on Au, 0.26 on B, 0.25 on Si and 0.25 on Si.", "nearest_atoms_Å": ["Au -0.66 -0.66 0.66", "B 0.66 0.66 -0.66", "Si 1.74 -0.69 -1.74", "Si -0.69 1.74 -1.74", "Si 1.74 1.74 0.69", "Si -2.19 0.50 2.19", "Si -2.19 -2.19 -0.50", "Si 0.50 -2.19 2.19"]}, "Bader_charges_and_volumes_in_HSE06": "Au -0.83 e and 27.4 Å³; B -1.46 e and 17.1 Å³", "elastic_dipole_eV": {"HSE06": [-8.2, -8.2, -8.2, -0.8, -0.8, 0.8], "DD-r²SCAN": [-8.3, -8.3, -8.3, -0.8, -0.8, 0.8], "r²SCAN": [-8.3, -8.3, -8.3, -0.8, -0.8, 0.8]}, "relaxation_volume_Å3": {"HSE06": -13.5, "DD-r²SCAN": -13.5, "r²SCAN": -13.8}, "relaxation_volume_with_the_Fermi_level_at_the_conduction_band_Å3": {"HSE06": -10.6, "DD-r²SCAN": -10.8, "r²SCAN": -11.0}, "slopes_of_the_formation_energy": {"meV_per_%_of_biaxial_strain": {"(0 0 1), (0 1 0), (1 0 0)": {"HSE06": 104, "DD-r²SCAN": 106, "r²SCAN": 106}}, "meV_per_%_of_strain_under_uniaxial_stress": {"[1 1 0], [1 0 -1], [0 1 -1]": {"HSE06": 40, "DD-r²SCAN": 41, "r²SCAN": 42}, "[1 -1 0], [0 1 1], [1 0 1]": {"HSE06": 57, "DD-r²SCAN": 58, "r²SCAN": 58}}}}], "levels": [{"transition": "(+1/0)", "above_the_valence_band_eV": {"HSE06": 0.23, "DD-r²SCAN": 0.25, "r²SCAN": 0.11}, "growth_of_its_distance_from_the_valence_band_meV_per_GPa": {"HSE06": -7, "DD-r²SCAN": -6, "r²SCAN": -5}, "growth_of_its_distance_from_the_conduction_band_meV_per_GPa": {"HSE06": -11, "DD-r²SCAN": -11, "r²SCAN": -12}}, {"transition": "(0/-1)", "above_the_valence_band_eV": {"HSE06": 0.62, "DD-r²SCAN": 0.55, "r²SCAN": 0.44}, "growth_of_its_distance_from_the_valence_band_meV_per_GPa": {"HSE06": 14, "DD-r²SCAN": 13, "r²SCAN": 11}, "growth_of_its_distance_from_the_conduction_band_meV_per_GPa": {"HSE06": -32, "DD-r²SCAN": -30, "r²SCAN": -28}}], "agreement_of_the_methods": "Each of the defect's volumes and slopes has 3 methods. Of the 21 that aren't close to zero, they agree on every sign, and their range is a median 5% of the largest size. They agree on the order of the charges' volumes.", "series_in_HSE06": {"hydrostatic_pressure": {"volume_change_%": [-1.5, 0.0, 1.5], "pressure_GPa": [1.52, 0.0, -1.42], "band_gap_eV": [1.109, 1.136, 1.162], "charge_+1": {"change_in_formation_energy_meV": [-137, 0, 129], "the_same_at_the_conduction_band_meV": [-164, 0, 155], "mean_distance_from_Au_to_its_1_nearest_B_Å": [2.204, 2.216, 2.229], "mean_distance_from_B_to_its_3_nearest_Si_Å": [2.044, 2.056, 2.068]}, "charge_0": {"change_in_formation_energy_meV": [-149, 0, 140], "mean_distance_from_Au_to_its_1_nearest_B_Å": [2.164, 2.181, 2.197], "mean_distance_from_B_to_its_3_nearest_Si_Å": [2.054, 2.066, 2.078]}, "charge_-1": {"change_in_formation_energy_meV": [-128, 0, 120], "mean_distance_from_Au_to_its_1_nearest_B_Å": [2.281, 2.297, 2.315], "mean_distance_from_B_to_its_3_nearest_Si_Å": [2.027, 2.039, 2.051]}, "(+1/0)_above_the_valence_band_eV": [0.214, 0.226, 0.236], "(0/-1)_above_the_valence_band_eV": [0.641, 0.62, 0.601]}, "biaxial_strain_on_(0 0 1)_unless_another_is_named": {"strain_%": [-2.0, -1.0, 0.0, 1.0, 2.0], "stress_GPa": [-3.92, -1.9, 0.0, 1.8, 3.49], "volume_change_per_unit_strain": 1.26, "band_gap_eV": [0.89, 1.015, 1.136, 0.965, 0.799], "rise_of_the_valence_top_beyond_its_mean_slope_meV": [97, 46, 0, 86, 169], "what_spin–orbit_coupling_would_add_to_that_rise_meV": [0, 0, 0, -14, -16], "charge_+1": {"change_in_formation_energy_meV": [-305, -127, 0, 160, 287], "the_same_at_the_conduction_band_meV": [-551, -248, 0, -11, -50], "mean_distance_from_Au_to_its_1_nearest_B_Å": [2.231, 2.232, 2.216, 2.237, 2.25], "mean_distance_from_B_to_its_3_nearest_Si_Å": [2.04, 2.05, 2.056, 2.07, 2.081]}, "charge_0": {"plane": ["(1 0 0)", "(1 0 0)", null, "(0 0 1)", "(0 0 1)"], "change_in_formation_energy_meV": [-625, -297, 0, 34, 55], "mean_distance_from_Au_to_its_1_nearest_B_Å": [2.168, 2.176, 2.181, 2.2, 2.217], "mean_distance_from_B_to_its_3_nearest_Si_Å": [2.052, 2.059, 2.066, 2.077, 2.088]}, "charge_-1": {"change_in_formation_energy_meV": [-332, -157, 0, 12, 13], "mean_distance_from_Au_to_its_1_nearest_B_Å": [2.271, 2.284, 2.297, 2.313, 2.329], "mean_distance_from_B_to_its_3_nearest_Si_Å": [2.02, 2.029, 2.039, 2.049, 2.058]}, "(+1/0)_above_the_valence_band_eV": [-0.095, 0.056, 0.226, 0.099, -0.006], "notes": ["At -2% and +2%, (+1/0) lies in the valence band, so the charge +1 isn't stable in the gap there, though the supercell holds it.", "At -2%, (0/-1) lies in the conduction band, so the charge -1 isn't stable in the gap there, though the supercell holds it."], "(0/-1)_above_the_valence_band_eV": [0.913, 0.76, 0.62, 0.598, 0.578]}, "uniaxial_stress_along_[1 1 0]_unless_another_is_named": {"strain_%": [-1.0, 0.0, 1.0], "stress_GPa": [-1.76, 0.0, 1.7], "volume_change_per_unit_strain": 0.59, "band_gap_eV": [1.027, 1.136, 1.048], "rise_of_the_valence_top_beyond_its_mean_slope_meV": [74, 0, 40], "what_spin–orbit_coupling_would_add_to_that_rise_meV": [-13, 0, -5], "charge_+1": {"direction": ["[1 -1 0]", null, "[1 1 0]"], "change_in_formation_energy_meV": [-21, 0, 34], "the_same_at_the_conduction_band_meV": [-130, 0, -54], "mean_distance_from_Au_to_its_1_nearest_B_Å": [2.216, 2.216, 2.235], "mean_distance_from_B_to_its_3_nearest_Si_Å": [2.05, 2.056, 2.061]}, "charge_0": {"direction": ["[0 1 1]", null, "[1 1 0]"], "change_in_formation_energy_meV": [-146, 0, -18], "mean_distance_from_Au_to_its_1_nearest_B_Å": [2.178, 2.181, 2.177], "mean_distance_from_B_to_its_3_nearest_Si_Å": [2.061, 2.066, 2.069]}, "charge_-1": {"direction": ["[1 -1 0]", null, "[1 1 0]"], "change_in_formation_energy_meV": [-134, 0, -3], "mean_distance_from_Au_to_its_1_nearest_B_Å": [2.295, 2.297, 2.31], "mean_distance_from_B_to_its_3_nearest_Si_Å": [2.033, 2.039, 2.042]}, "(+1/0)_above_the_valence_band_eV": [0.1, 0.226, 0.174], "(0/-1)_above_the_valence_band_eV": [0.632, 0.62, 0.635]}}, "run_times": ["HSE06 relaxation and search for lower states of the perfect supercell, in the DFT code (256 atoms): 30 s on one H200.", "HSE06 relaxation and search for lower states, in the DFT code, 4 runs (256 atoms): 47 to 69 s each on one H100.", "HSE06 relaxations and searches for lower states under strain of the perfect supercell, in the DFT code, 2 runs (256 atoms): 59 to 105 s each on one H100.", "HSE06 relaxations and searches for lower states under strain of the perfect supercell, in the DFT code, 4 runs (256 atoms): 61 to 110 s each on one H200.", "HSE06 relaxations and searches for lower states under strain, in the DFT code, 3 runs (256 atoms): 287 to 396 s each on one H100.", "r²SCAN relaxation and search for lower states of the perfect supercell, in the DFT code (256 atoms): 158 s on 16 vCPUs (AMD EPYC).", "r²SCAN relaxation, in the DFT code, 4 runs (256 atoms): 586 to 1,664 s each on 8 vCPUs (Intel Xeon).", "HSE06 relaxation, in the DFT code, 4 runs (256 atoms): 15 to 41 s each on one H100.", "DD-r²SCAN relaxation and search for lower states of the perfect supercell, in the DFT code (256 atoms): 47 s on one H200.", "DD-r²SCAN relaxation and search for lower states, in the DFT code, 3 runs (256 atoms): 65 to 71 s each on one H100.", "r²SCAN relaxation and search for lower states, in the DFT code, 3 runs (256 atoms): 300 to 481 s each on 16 vCPUs (AMD EPYC)."]}